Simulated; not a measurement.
{"series": "Paramagnetic pairs with Si on a site of C in diamond, at the charge +1", "what_changes": "its partner (a small v is a vacancy)", "about": "These values are gathered from the members' own records, and the series may have further members that aren't given here. A pair of members is compared in the methods that have both. The methods disagree on it if two put it in opposite orders, each by more than any stated margin, and it's otherwise too close to tell if one is within that margin. Signs are counted likewise. A percentage is null where the mean size is within the margin. Agreement between methods doesn't show that they're right.", "quantities": [{"quantity": "the principal hyperfine coupling of ¹³C, for the shell and along the axis where it's largest in HSE06, in MHz", "methods_and_checks": ["These are calculated by DFT in VASP, in HSE06, a dielectric-dependent PBE0, r²SCAN and PBEsol, all at HSE06's static structure, with no spin–orbit coupling. Even in the hybrids, a small isotropic part can be off by tens of per cent or more for that reason, as each record's tests on radicals show. Each cell has one k-point. For the same spin density a coupling goes as 1/S. Against measured couplings, HSE06's median error in size was 7% for nuclei other than transition-metal guests' own, which passed our check, and 39% for those, which missed it: d³ and d⁵ ions were too small, and the d⁷ and d⁸ ions of Co, Ni and Cu too large."], "members": [{"member": "C_i, S = 1/2", "HSE06": 289.0, "DD-PBE0": 277.0, "r²SCAN": 335.0, "PBEsol": 234.0}, {"member": "Mg_C, S = 1/2", "note": "its spin is spread widely", "HSE06": 113.0}, {"member": "v_C, S = 1/2", "note": "its own record has a further note. The energy changes little in HSE06 as the spin is shared otherwise among its atoms, so a real centre may share it otherwise, or show an average.", "HSE06": 91.6, "DD-PBE0": 84.9, "r²SCAN": 87.4, "PBEsol": 67.1}]}]}